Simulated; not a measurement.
{"series": "Core-level shifts of B in 4H-SiC", "what_changes": "its site, its partner and the charge", "about": "These values are gathered from the members' own records, and the series may have further members that aren't given here. A pair of members is compared in the methods that have both. The methods disagree on it if two put it in opposite orders, each by more than any stated margin, and it's otherwise too close to tell if one is within that margin. Signs are counted likewise. A percentage is null where the mean size is within the margin. Agreement between methods doesn't show that they're right.", "quantities": [{"quantity": "its B 1s shift, against the line of B_Si(-1) in the same crystal, in eV", "methods_and_checks": ["Each is a ΔSCF shift in VASP, with a whole core hole, on r²SCAN's structure in a cell of 160 sites, and is positive for a higher binding energy. A small v is a vacancy. This method missed its lab check: r²SCAN's shifts of hosts' atoms were a mean 56% off those measured for the same bonds at surfaces, at interfaces and in films, mostly too large at charged defects and too small at neutral ones, and its shifts of guests were 89% off. That of Si–H in silicon had the wrong sign, and no metal's line was checked. In our test on one pair of gas molecules, the frozen core of this PAW file for B made the B 1s shift 7% larger than all-electron ΔSCF's in PySCF."], "members": [{"member": "Al_Si–B_Si(0)", "note": "The B has 3 C at 1.60 to 1.66 Å. The site of Si that holds Al is of kind 1 of 2, which has 4 C at 1.88 to 1.89 Å in the perfect crystal. The site of Si that holds B is of kind 2 of 2, which has 4 C at 1.89 to 1.90 Å in the perfect crystal. With the hole the far atoms feel only part of the charge that they do of a hole in the perfect crystal (60% in r²SCAN and 57% in PBEsol). So some charge may have fallen towards that hole, or another final state may lie close by, and this shift is less sure.", "r²SCAN": 0.61, "HSE06": 0.74, "PBEsol": 0.52}, {"member": "As_Si–B_C(0)", "note": "The B has 3 Si at 1.92 to 1.93 Å and 1 As at 1.93 Å. The site of C that holds B is of kind 2 of 2, which has 4 Si at 1.89 Å in the perfect crystal. The site of Si that holds As is of kind 2 of 2, which has 4 C at 1.89 to 1.90 Å in the perfect crystal.", "r²SCAN": -2.71, "HSE06": -2.74, "PBEsol": -2.46}, {"member": "As_Si–B_Si(0)", "note": "The B has 4 C at 1.76 to 1.77 Å. The site of Si that holds As is of kind 1 of 2, which has 4 C at 1.88 to 1.89 Å in the perfect crystal. The site of Si that holds B is of kind 2 of 2, which has 4 C at 1.89 to 1.90 Å in the perfect crystal.", "r²SCAN": 0.46, "HSE06": 0.46, "PBEsol": 0.45}, {"member": "B_C(-1)", "note": "The B has 4 Si at 1.91 Å. The site of C that holds B is of kind 2 of 2, which has 4 Si at 1.89 Å in the perfect crystal.", "r²SCAN": -3.98, "HSE06": -4.02, "PBEsol": -3.67}, {"member": "B_C–B_Si(0), its first B", "note": "The B has 3 Si at 1.92 Å. The site of C that holds B is of kind 2 of 2, which has 4 Si at 1.89 Å in the perfect crystal. The site of Si that holds B is of kind 2 of 2, which has 4 C at 1.89 to 1.90 Å in the perfect crystal. With the hole the far atoms feel only part of the charge that they do of a hole in the perfect crystal (61% in PBEsol). So some charge may have fallen towards that hole, or another final state may lie close by, and this shift is less sure.", "r²SCAN": -1.62, "HSE06": -1.32, "PBEsol": -1.54}, {"member": "B_C–B_Si(0), its second B", "note": "The B has 3 C at 1.64 to 1.65 Å. The site of C that holds B is of kind 2 of 2, which has 4 Si at 1.89 Å in the perfect crystal. The site of Si that holds B is of kind 2 of 2, which has 4 C at 1.89 to 1.90 Å in the perfect crystal.", "r²SCAN": 0.88, "HSE06": 1.02, "PBEsol": 0.74}, {"member": "B_C–Be_Si(-1)", "note": "The B has 3 Si at 1.92 Å and 1 Be at 2.49 Å. The site of C that holds B is of kind 2 of 2, which has 4 Si at 1.89 Å in the perfect crystal. The site of Si that holds Be is of kind 2 of 2, which has 4 C at 1.89 to 1.90 Å in the perfect crystal.", "r²SCAN": -2.04, "HSE06": -1.74, "PBEsol": -1.95}, {"member": "B_C–C_i(-1)", "note": "The B has 1 C at 1.45 Å and 2 Si at 1.88 to 1.89 Å. The site of C that holds B is of kind 2 of 2, which has 4 Si at 1.89 Å in the perfect crystal.", "r²SCAN": -2.26, "HSE06": -2.23, "PBEsol": -2.08}, {"member": "B_C–Cl_C(+2)", "note": "The B has 4 Si at 1.85 to 1.94 Å. The site of C that holds Cl is of kind 1 of 2, which has 4 Si at 1.88 to 1.90 Å in the perfect crystal. The site of C that holds B is of kind 2 of 2, which has 4 Si at 1.89 Å in the perfect crystal.", "r²SCAN": -2.5, "HSE06": -2.54, "PBEsol": -2.24}, {"member": "B_C–Cl_C(-2)", "note": "The B has 4 Si at 1.86 to 1.92 Å. The site of C that holds Cl is of kind 1 of 2, which has 4 Si at 1.88 to 1.90 Å in the perfect crystal. The site of C that holds B is of kind 2 of 2, which has 4 Si at 1.89 Å in the perfect crystal.", "r²SCAN": -3.81, "HSE06": -3.84, "PBEsol": -3.55}, {"member": "B_C–Cl_C(0)", "note": "The B has 4 Si at 1.85 to 1.93 Å. The site of C that holds Cl is of kind 1 of 2, which has 4 Si at 1.88 to 1.90 Å in the perfect crystal. The site of C that holds B is of kind 2 of 2, which has 4 Si at 1.89 Å in the perfect crystal.", "r²SCAN": -3.13, "HSE06": -3.17, "PBEsol": -2.88}, {"member": "B_C–F_C(+2)", "note": "The B has 4 Si at 1.84 to 1.97 Å. The site of C that holds B is of kind 2 of 2, which has 4 Si at 1.89 Å in the perfect crystal. The site of C that holds F is of kind 1 of 2, which has 4 Si at 1.88 to 1.90 Å in the perfect crystal.", "r²SCAN": -2.32, "HSE06": -2.35, "PBEsol": -2.08}, {"member": "B_C–F_C(0)", "note": "The B has 4 Si at 1.92 to 1.97 Å. The site of C that holds F is of kind 2 of 2, which has 4 Si at 1.89 Å in the perfect crystal. The site of C that holds B is of kind 2 of 2, which has 4 Si at 1.89 Å in the perfect crystal.", "r²SCAN": -3.13, "HSE06": -3.15, "PBEsol": -2.85}, {"member": "B_C–F_i(0)", "note": "The B has 1 F at 1.48 Å and 3 Si at 1.90 to 1.92 Å. The site of C that holds B is of kind 2 of 2, which has 4 Si at 1.89 Å in the perfect crystal.", "r²SCAN": -1.71, "HSE06": -1.74, "PBEsol": -1.5}, {"member": "B_C–Ge_Si(-1)", "note": "The B has 3 Si at 1.90 Å and 1 Ge at 1.95 Å. The site of C that holds B is of kind 2 of 2, which has 4 Si at 1.89 Å in the perfect crystal. The site of Si that holds Ge is of kind 2 of 2, which has 4 C at 1.89 to 1.90 Å in the perfect crystal.", "r²SCAN": -3.8, "HSE06": -3.85, "PBEsol": -3.5}, {"member": "B_C–H_i(0)", "note": "The B has 1 H at 1.18 Å and 4 Si at 1.94 to 2.03 Å. The site of C that holds B is of kind 2 of 2, which has 4 Si at 1.89 Å in the perfect crystal.", "r²SCAN": -2.03, "HSE06": -2.09, "PBEsol": -1.87}, {"member": "B_C–Mg_Si(-1)", "note": "The B has 3 Si at 1.91 to 1.92 Å and 1 Mg at 2.31 Å. The site of C that holds B is of kind 2 of 2, which has 4 Si at 1.89 Å in the perfect crystal. The site of Si that holds Mg is of kind 2 of 2, which has 4 C at 1.89 to 1.90 Å in the perfect crystal. With the hole the lowest empty level lies only 0.11 eV in r²SCAN and 0.09 eV in PBEsol above the highest filled one, at this k-point, and the far atoms feel only part of the charge that they do of a hole in the perfect crystal (56% in r²SCAN and 52% in PBEsol). So some charge may have fallen towards that hole, or another final state may lie close by, and this shift is less sure.", "r²SCAN": -2.22, "HSE06": -1.87, "PBEsol": -2.12}, {"member": "B_C–N_C(0)", "note": "The B has 4 Si at 1.89 to 1.93 Å. The site of C that holds B is of kind 2 of 2, which has 4 Si at 1.89 Å in the perfect crystal. The site of C that holds N is of kind 1 of 2, which has 4 Si at 1.88 to 1.90 Å in the perfect crystal.", "r²SCAN": -3.46, "HSE06": -3.49, "PBEsol": -3.17}, {"member": "B_C–O_C(+1)", "note": "The B has 4 Si at 1.85 to 1.95 Å. The site of C that holds B is of kind 2 of 2, which has 4 Si at 1.89 Å in the perfect crystal. The site of C that holds O is of kind 1 of 2, which has 4 Si at 1.88 to 1.90 Å in the perfect crystal.", "r²SCAN": -2.82, "HSE06": -2.85, "PBEsol": -2.56}, {"member": "B_C–O_C(-1)", "note": "The B has 4 Si at 1.92 to 1.99 Å. The site of C that holds O is of kind 2 of 2, which has 4 Si at 1.89 Å in the perfect crystal. The site of C that holds B is of kind 2 of 2, which has 4 Si at 1.89 Å in the perfect crystal.", "r²SCAN": -3.56, "HSE06": -3.58, "PBEsol": -3.27}, {"member": "B_C–O_i(+1)", "note": "The B has 1 O at 1.38 Å and 2 Si at 1.89 Å. The site of C that holds B and O is of kind 2 of 2, which has 4 Si at 1.89 Å in the perfect crystal. With the hole the lowest empty level lies only 0.18 eV in r²SCAN and 0.13 eV in PBEsol above the highest filled one, at this k-point, and the far atoms feel only part of the charge that they do of a hole in the perfect crystal (62% in PBEsol). So some charge may have fallen towards that hole, or another final state may lie close by, and this shift is less sure.", "r²SCAN": 0.55, "HSE06": 0.76, "PBEsol": 0.47}, {"member": "B_C–O_i(-1)", "note": "The B has 1 O at 1.43 Å and 3 Si at 1.89 to 1.90 Å. The site of C that holds B is of kind 2 of 2, which has 4 Si at 1.89 Å in the perfect crystal.", "r²SCAN": -3.09, "HSE06": -3.16, "PBEsol": -2.82}, {"member": "B_C–P_C(0)", "note": "The B has 4 Si at 1.89 to 1.91 Å. The site of C that holds B is of kind 2 of 2, which has 4 Si at 1.89 Å in the perfect crystal. The site of C that holds P is of kind 1 of 2, which has 4 Si at 1.88 to 1.90 Å in the perfect crystal.", "r²SCAN": -3.47, "HSE06": -3.51, "PBEsol": -3.18}, {"member": "B_C–P_Si(0)", "note": "The B has 1 P at 1.85 Å and 3 Si at 1.94 Å. The site of C that holds B is of kind 2 of 2, which has 4 Si at 1.89 Å in the perfect crystal. The site of Si that holds P is of kind 1 of 2, which has 4 C at 1.88 to 1.89 Å in the perfect crystal.", "r²SCAN": -2.8, "HSE06": -2.83, "PBEsol": -2.55}, {"member": "B_C–S_C(+1)", "note": "The B has 4 Si at 1.87 to 1.92 Å. The site of C that holds B is of kind 2 of 2, which has 4 Si at 1.89 Å in the perfect crystal. The site of C that holds S is of kind 1 of 2, which has 4 Si at 1.88 to 1.90 Å in the perfect crystal.", "r²SCAN": -3.0, "HSE06": -3.03, "PBEsol": -2.72}, {"member": "B_C–S_C(-1)", "note": "The B has 4 Si at 1.87 to 1.92 Å. The site of C that holds S is of kind 1 of 2, which has 4 Si at 1.88 to 1.90 Å in the perfect crystal. The site of C that holds B is of kind 2 of 2, which has 4 Si at 1.89 Å in the perfect crystal.", "r²SCAN": -3.63, "HSE06": -3.66, "PBEsol": -3.35}, {"member": "B_C–Sc_Si(0)", "note": "The B has 3 Si at 1.91 to 1.96 Å and 1 Sc at 2.22 Å. The site of C that holds B is of kind 1 of 2, which has 4 Si at 1.88 to 1.90 Å in the perfect crystal. The site of Si that holds Sc is of kind 1 of 2, which has 4 C at 1.88 to 1.89 Å in the perfect crystal. With the hole the lowest empty level lies only 0.16 eV in r²SCAN and 0.13 eV in PBEsol above the highest filled one, at this k-point, and the far atoms feel only part of the charge that they do of a hole in the perfect crystal (57% in r²SCAN and 53% in PBEsol). So some charge may have fallen towards that hole, or another final state may lie close by, and this shift is less sure.", "r²SCAN": -1.44, "HSE06": -1.08, "PBEsol": -1.38}, {"member": "B_C–Si_C(+1)", "note": "The B has 4 Si at 1.92 to 2.12 Å. The site of C that holds Si is of kind 2 of 2, which has 4 Si at 1.89 Å in the perfect crystal. The site of C that holds B is of kind 2 of 2, which has 4 Si at 1.89 Å in the perfect crystal. With the hole the far atoms feel only part of the charge that they do of a hole in the perfect crystal (53% in r²SCAN, 54% in HSE06 and 53% in PBEsol). So some charge may have fallen towards that hole, or another final state may lie close by, and this shift is less sure.", "r²SCAN": -1.45, "HSE06": -1.33, "PBEsol": -1.29}, {"member": "B_C–Si_C(-1)", "note": "The B has 4 Si at 1.89 to 1.91 Å. The site of C that holds Si is of kind 2 of 2, which has 4 Si at 1.89 Å in the perfect crystal. The site of C that holds B is of kind 2 of 2, which has 4 Si at 1.89 Å in the perfect crystal.", "r²SCAN": -3.92, "HSE06": -3.96, "PBEsol": -3.61}, {"member": "B_C–V_Si(0)", "note": "The B has 1 V at 1.94 Å and 3 Si at 1.95 Å. The site of C that holds B is of kind 2 of 2, which has 4 Si at 1.89 Å in the perfect crystal. The site of Si that holds V is of kind 1 of 2, which has 4 C at 1.88 to 1.89 Å in the perfect crystal.", "r²SCAN": -2.95, "HSE06": -2.9, "PBEsol": -2.7}, {"member": "B_C–v_C(+1)", "note": "The B has 4 Si at 1.87 to 1.95 Å. The empty site of C is of kind 2 of 2, which has 4 Si at 1.89 Å in the perfect crystal. The site of C that holds B is of kind 2 of 2, which has 4 Si at 1.89 Å in the perfect crystal.", "r²SCAN": -2.83, "HSE06": -2.85, "PBEsol": -2.56}, {"member": "B_C–v_C(-1)", "note": "The B has 4 Si at 1.92 to 1.99 Å. The empty site of C is of kind 2 of 2, which has 4 Si at 1.89 Å in the perfect crystal. The site of C that holds B is of kind 2 of 2, which has 4 Si at 1.89 Å in the perfect crystal.", "r²SCAN": -3.43, "HSE06": -3.43, "PBEsol": -3.14}, {"member": "B_C–v_Si(-3)", "note": "The B has 3 Si at 1.93 to 1.95 Å. The empty site of Si is of kind 1 of 2, which has 4 C at 1.88 to 1.89 Å in the perfect crystal. The site of C that holds B is of kind 1 of 2, which has 4 Si at 1.88 to 1.90 Å in the perfect crystal. With the hole the lowest empty level lies only 0.03 eV in r²SCAN and 0.02 eV in PBEsol above the highest filled one, at this k-point, and the far atoms feel only part of the charge that they do of a hole in the perfect crystal (60% in PBEsol). So some charge may have fallen towards that hole, or another final state may lie close by, and this shift is less sure.", "r²SCAN": -3.01, "HSE06": -2.7, "PBEsol": -2.86}, {"member": "B_Si–B_Si(0), its first B", "note": "The B has 4 C at 1.60 to 1.98 Å. The site of Si that holds B is of kind 2 of 2, which has 4 C at 1.89 to 1.90 Å in the perfect crystal. The site of Si that holds B is of kind 2 of 2, which has 4 C at 1.89 to 1.90 Å in the perfect crystal.", "r²SCAN": 0.46, "HSE06": 0.51, "PBEsol": 0.4}, {"member": "B_Si–B_Si(0), its second B", "note": "The B has 3 C at 1.63 to 1.64 Å. The site of Si that holds B is of kind 2 of 2, which has 4 C at 1.89 to 1.90 Å in the perfect crystal. The site of Si that holds B is of kind 2 of 2, which has 4 C at 1.89 to 1.90 Å in the perfect crystal.", "r²SCAN": 0.87, "HSE06": 1.01, "PBEsol": 0.75}, {"member": "B_Si–Be_Si(-1)", "note": "The B has 4 C at 1.61 to 1.96 Å. The site of Si that holds B is of kind 2 of 2, which has 4 C at 1.89 to 1.90 Å in the perfect crystal. The site of Si that holds Be is of kind 2 of 2, which has 4 C at 1.89 to 1.90 Å in the perfect crystal.", "r²SCAN": 0.14, "HSE06": 0.19, "PBEsol": 0.08}, {"member": "B_Si–C_Si(+1)", "note": "The B has 3 C at 1.63 Å. The site of Si that holds C is of kind 1 of 2, which has 4 C at 1.88 to 1.89 Å in the perfect crystal. The site of Si that holds B is of kind 1 of 2, which has 4 C at 1.88 to 1.89 Å in the perfect crystal.", "r²SCAN": 1.15, "HSE06": 1.27, "PBEsol": 1.01}, {"member": "B_Si–C_i(+1)", "note": "The B has 3 C at 1.46 to 1.57 Å. The site of Si that holds B and C is of kind 1 of 2, which has 4 C at 1.88 to 1.89 Å in the perfect crystal.", "r²SCAN": 0.75, "HSE06": 0.79, "PBEsol": 0.57}, {"member": "B_Si–C_i(-1)", "note": "The B has 3 C at 1.48 to 1.61 Å. The site of Si that holds B and C is of kind 1 of 2, which has 4 C at 1.88 to 1.89 Å in the perfect crystal.", "r²SCAN": -0.55, "HSE06": -0.55, "PBEsol": -0.58}, {"member": "B_Si–Cl_C(+2)", "note": "The B has 3 C at 1.64 to 1.65 Å. The site of Si that holds B is of kind 1 of 2, which has 4 C at 1.88 to 1.89 Å in the perfect crystal. The site of C that holds Cl is of kind 1 of 2, which has 4 Si at 1.88 to 1.90 Å in the perfect crystal.", "r²SCAN": 1.83, "HSE06": 1.92, "PBEsol": 1.68}, {"member": "B_Si–Cl_C(0)", "note": "The B has 3 C at 1.64 to 1.65 Å. The site of C that holds Cl is of kind 1 of 2, which has 4 Si at 1.88 to 1.90 Å in the perfect crystal. The site of Si that holds B is of kind 1 of 2, which has 4 C at 1.88 to 1.89 Å in the perfect crystal.", "r²SCAN": 0.47, "HSE06": 0.61, "PBEsol": 0.35}, {"member": "B_Si–F_C(+2)", "note": "The B has 3 C at 1.63 to 1.64 Å. The site of Si that holds B is of kind 1 of 2, which has 4 C at 1.88 to 1.89 Å in the perfect crystal. The site of C that holds F is of kind 1 of 2, which has 4 Si at 1.88 to 1.90 Å in the perfect crystal.", "r²SCAN": 1.6, "HSE06": 1.69, "PBEsol": 1.44}, {"member": "B_Si–F_C(0)", "note": "The B has 3 C at 1.64 to 1.66 Å. The site of C that holds F is of kind 2 of 2, which has 4 Si at 1.89 Å in the perfect crystal. The site of Si that holds B is of kind 2 of 2, which has 4 C at 1.89 to 1.90 Å in the perfect crystal.", "r²SCAN": 0.97, "HSE06": 1.1, "PBEsol": 0.82}, {"member": "B_Si–F_i(0)", "note": "The B has 1 F at 1.52 Å and 3 C at 1.67 to 1.72 Å. The site of Si that holds B is of kind 2 of 2, which has 4 C at 1.89 to 1.90 Å in the perfect crystal.", "r²SCAN": 1.55, "HSE06": 1.56, "PBEsol": 1.48}, {"member": "B_Si–Ga_Si(0)", "note": "The B has 4 C at 1.63 to 2.10 Å. The site of Si that holds Ga is of kind 2 of 2, which has 4 C at 1.89 to 1.90 Å in the perfect crystal. The site of Si that holds B is of kind 2 of 2, which has 4 C at 1.89 to 1.90 Å in the perfect crystal.", "r²SCAN": 0.57, "HSE06": 0.7, "PBEsol": 0.5}, {"member": "B_Si–Ge_Si(-1)", "note": "The B has 4 C at 1.74 to 1.79 Å. The site of Si that holds Ge is of kind 2 of 2, which has 4 C at 1.89 to 1.90 Å in the perfect crystal. The site of Si that holds B is of kind 2 of 2, which has 4 C at 1.89 to 1.90 Å in the perfect crystal.", "r²SCAN": -0.03, "HSE06": -0.03, "PBEsol": -0.03}, {"member": "B_Si–H_i(0)", "note": "The B has 3 C at 1.65 Å. The site of Si that holds B is of kind 2 of 2, which has 4 C at 1.89 to 1.90 Å in the perfect crystal.", "r²SCAN": 1.07, "HSE06": 1.18, "PBEsol": 0.96}, {"member": "B_Si–N_C(0)", "note": "The B has 3 C at 1.66 Å. The site of Si that holds B is of kind 2 of 2, which has 4 C at 1.89 to 1.90 Å in the perfect crystal. The site of C that holds N is of kind 1 of 2, which has 4 Si at 1.88 to 1.90 Å in the perfect crystal.", "r²SCAN": 1.13, "HSE06": 1.23, "PBEsol": 1.01}, {"member": "B_Si–O_C(+1)", "note": "The B has 3 C at 1.63 Å. The site of Si that holds B is of kind 1 of 2, which has 4 C at 1.88 to 1.89 Å in the perfect crystal. The site of C that holds O is of kind 1 of 2, which has 4 Si at 1.88 to 1.90 Å in the perfect crystal.", "r²SCAN": 1.3, "HSE06": 1.39, "PBEsol": 1.15}, {"member": "B_Si–O_i(-1)", "note": "The B has 1 O at 1.43 Å and 3 C at 1.73 to 1.75 Å. The site of Si that holds B is of kind 2 of 2, which has 4 C at 1.89 to 1.90 Å in the perfect crystal.", "r²SCAN": 0.28, "HSE06": 0.23, "PBEsol": 0.25}, {"member": "B_Si–P_Si(0)", "note": "The B has 4 C at 1.74 to 1.84 Å. The site of Si that holds B is of kind 2 of 2, which has 4 C at 1.89 to 1.90 Å in the perfect crystal. The site of Si that holds P is of kind 1 of 2, which has 4 C at 1.88 to 1.89 Å in the perfect crystal.", "r²SCAN": 0.51, "HSE06": 0.52, "PBEsol": 0.49}, {"member": "B_Si–S_C(+1)", "note": "The B has 3 C at 1.69 Å and 1 S at 2.07 Å. The site of Si that holds B is of kind 1 of 2, which has 4 C at 1.88 to 1.89 Å in the perfect crystal. The site of C that holds S is of kind 1 of 2, which has 4 Si at 1.88 to 1.90 Å in the perfect crystal.", "r²SCAN": 1.42, "HSE06": 1.47, "PBEsol": 1.35}, {"member": "B_Si–Sc_Si(0)", "note": "The B has 4 C at 1.61 to 1.84 Å. The site of Si that holds Sc is of kind 1 of 2, which has 4 C at 1.88 to 1.89 Å in the perfect crystal. The site of Si that holds B is of kind 1 of 2, which has 4 C at 1.88 to 1.89 Å in the perfect crystal.", "r²SCAN": 0.75, "HSE06": 0.81, "PBEsol": 0.69}, {"member": "B_Si–V_Si(0)", "note": "The B has 4 C at 1.74 to 1.82 Å. The site of Si that holds B is of kind 2 of 2, which has 4 C at 1.89 to 1.90 Å in the perfect crystal. The site of Si that holds V is of kind 1 of 2, which has 4 C at 1.88 to 1.89 Å in the perfect crystal.", "r²SCAN": 0.56, "HSE06": 0.57, "PBEsol": 0.54}, {"member": "B_Si–v_C(+1)", "note": "The B has 3 C at 1.64 Å. The empty site of C is of kind 1 of 2, which has 4 Si at 1.88 to 1.90 Å in the perfect crystal. The site of Si that holds B is of kind 2 of 2, which has 4 C at 1.89 to 1.90 Å in the perfect crystal.", "r²SCAN": 1.25, "HSE06": 1.36, "PBEsol": 1.12}, {"member": "B_i(+1)", "note": "The B has 3 C at 1.74 Å and 6 Si at 2.21 to 2.27 Å.", "r²SCAN": 1.59, "HSE06": 1.62, "PBEsol": 1.59}, {"member": "B_i(+3)", "note": "The B has 4 C at 1.74 Å and 6 Si at 2.30 to 2.31 Å.", "r²SCAN": 4.81, "HSE06": 4.94, "PBEsol": 4.53}], "agreement": {"margin": 0.1, "all methods": {"on_each_member's_sign": {"agree": 55, "disagree": 0, "too_close_to_tell": 2}, "on_each_pair's_order": {"agree": 1501, "disagree": 6, "too_close_to_tell": 89}}, "HSE06 against r²SCAN": {"on_each_member's_sign": {"agree": 56, "disagree": 0, "too_close_to_tell": 1}, "on_each_pair's_order": {"agree": 1516, "disagree": 4, "too_close_to_tell": 76}, "mean_difference": 0.0567, "mean_absolute_difference_as_percent_of_the_mean_size": 4.3, "mean_absolute_difference_in_changes_between_members_as_percent_of_their_mean_size": 4.8}, "PBEsol against r²SCAN": {"on_each_member's_sign": {"agree": 55, "disagree": 0, "too_close_to_tell": 2}, "on_each_pair's_order": {"agree": 1516, "disagree": 0, "too_close_to_tell": 80}, "mean_difference": 0.0711, "mean_absolute_difference_as_percent_of_the_mean_size": 8.4, "mean_absolute_difference_in_changes_between_members_as_percent_of_their_mean_size": 8.6}}}]}